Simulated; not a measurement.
{"material": "amorphous Si₇₀Ta₃₀ oxynitride with 18% N", "family": "silicate, aluminate and oxynitride glasses", "design": {"Al": 0, "Mg": 0, "Sr": 0, "La": 0, "Y": 0, "Sc": 0, "Ta": 30, "Ti": 0, "nitrogen": 18}, "nominal_atomic_percent": {"Si": 23.55, "Ta": 10.09, "O": 54.41, "N": 11.94}, "method": "One small cell of this glass, which a learned potential quenched from the melt. r²SCAN in the DFT code relaxed the atoms without spin, in a cell whose volume the potential had set, and HSE06 was run on the result. A gap lies between a cell's highest filled and lowest empty levels at Γ, so tail and defect states count. The formation energy is from the elements' crystals and O₂ and N₂ molecules, with no correction. The quench is many orders of magnitude faster than any real melt's, and the glass has no hydrogen or pores, so a deposited film may be denser or lighter. This composition may crystallise, unmix or lose nitrogen when it is really melted.", "check_against_measurements": "None of these values has been checked against measurements.", "atoms_in_the_cell": {"N": 10, "O": 45, "Si": 20, "Ta": 8}, "shows_crystalline_order": false, "formation_energy_ev_per_atom": -2.507, "r2scan_gap_ev": 3.349, "hse06_gap_ev": 4.262, "relaxation": {"converged": true, "steps": 8, "energy_change_ev": -0.187, "largest_force_left_ev_per_angstrom": 0.044}, "structure_from_the_learned_potential": {"cubic_cell_side_angstrom": 10.69, "positions_angstrom": {"N": [[3.601, 9.937, 4.686], [3.321, 5.7, 9.404], [0.137, 1.601, 9.681], [2.86, 4.243, 5.168], [1.165, 4.574, 7.542], [2.324, 6.606, 3.744], [7.667, 0.863, 1.713], [0.86, 0.067, 4.107], [10.199, 1.695, 2.74], [9.685, 5.332, 10.226]], "O": [[9.032, 4.607, 4.667], [7.504, 9.26, 6.67], [6.454, 7.061, 8.969], [2.647, 2.051, 0.292], [9.196, 3.475, 8.153], [4.832, 6.084, 4.283], [7.894, 7.345, 0.422], [0.57, 2.81, 5.249], [3.867, 4.322, 1.091], [0.589, 5.62, 5.379], [6.407, 6.868, 6.218], [1.308, 8.595, 2.574], [2.627, 6.7, 1.08], [5.869, 0.585, 5.807], [3.59, 1.77, 5.587], [5.647, 2.257, 0.469], [3.88, 8.583, 2.379], [4.098, 10.445, 7.399], [5.166, 6.605, 0.552], [7.671, 2.874, 3.412], [10.489, 8.654, 0.598], [4.587, 2.994, 3.324], [10.077, 6.914, 3.647], [8.863, 8.405, 8.811], [7.068, 4.977, 10.654], [2.296, 0.051, 9.304], [7.424, 6.479, 3.831], [8.876, 6.183, 7.308], [1.71, 10.286, 6.689], [8.9, 5.159, 2.088], [8.125, 0.095, 4.279], [3.221, 6.478, 6.394], [4.157, 0.575, 2.21], [7.665, 1.343, 9.625], [9.248, 0.452, 7.276], [8.359, 3.008, 0.849], [8.93, 9.411, 2.458], [1.056, 8.333, 5.252], [2.641, 8.353, 8.304], [6.08, 9.707, 3.106], [0.448, 6.857, 8.82], [2.173, 2.345, 3.334], [1.108, 0.158, 1.007], [7.994, 2.34, 5.968], [6.529, 4.409, 5.294]], "Si": [[0.717, 1.779, 3.92], [1.824, 9.794, 5.124], [4.422, 9.92, 3.096], [2.658, 9.926, 7.981], [3.352, 5.86, 4.881], [3.376, 2.842, 4.384], [1.541, 1.001, 10.377], [1.274, 4.203, 5.852], [7.162, 1.766, 0.392], [7.58, 10.256, 2.818], [8.662, 2.116, 2.388], [3.753, 5.771, 0.334], [0.809, 6.938, 4.459], [4.279, 0.317, 5.882], [6.586, 6.551, 10.516], [8.535, 4.696, 0.598], [6.3, 5.971, 4.9], [7.817, 3.52, 4.894], [8.884, 5.818, 3.562], [2.601, 7.611, 2.394]], "Ta": [[2.323, 6.445, 8.105], [9.33, 1.681, 8.682], [7.724, 0.387, 6.025], [4.047, 2.444, 1.505], [0.087, 10.016, 2.303], [9.665, 7.481, 10.229], [7.576, 7.578, 7.538], [10.144, 5.128, 8.286]]}}, "structure_relaxed_by_dft": {"cubic_cell_side_angstrom": 10.69, "positions_angstrom": {"N": [[3.587, 9.952, 4.68], [3.354, 5.75, 9.37], [0.085, 1.631, 9.696], [2.841, 4.25, 5.139], [1.152, 4.595, 7.544], [2.336, 6.628, 3.743], [7.654, 0.856, 1.751], [0.853, 0.05, 4.081], [10.207, 1.661, 2.733], [9.685, 5.343, 10.238]], "O": [[9.008, 4.608, 4.707], [7.503, 9.255, 6.713], [6.517, 6.995, 8.973], [2.63, 2.038, 0.284], [9.131, 3.513, 8.166], [4.824, 6.09, 4.272], [7.919, 7.337, 0.428], [0.575, 2.804, 5.247], [3.869, 4.33, 1.019], [0.595, 5.618, 5.359], [6.48, 6.823, 6.199], [1.314, 8.596, 2.589], [2.632, 6.718, 1.072], [5.872, 0.534, 5.78], [3.645, 1.792, 5.584], [5.638, 2.26, 0.482], [3.898, 8.6, 2.359], [4.088, 10.482, 7.41], [5.173, 6.638, 0.531], [7.705, 2.871, 3.424], [10.467, 8.685, 0.614], [4.552, 3.031, 3.291], [10.062, 6.903, 3.649], [8.882, 8.383, 8.825], [7.059, 4.964, 0.062], [2.249, 0.094, 9.265], [7.41, 6.426, 3.779], [8.954, 6.227, 7.245], [1.713, 10.322, 6.648], [8.955, 5.105, 2.11], [8.161, 0.1, 4.298], [3.21, 6.474, 6.395], [4.189, 0.591, 2.215], [7.639, 1.324, 9.654], [9.231, 0.481, 7.292], [8.363, 2.982, 0.872], [8.926, 9.398, 2.482], [1.029, 8.322, 5.264], [2.619, 8.391, 8.286], [6.086, 9.7, 3.137], [0.445, 6.833, 8.885], [2.193, 2.313, 3.332], [1.1, 0.162, 0.982], [7.967, 2.317, 5.969], [6.494, 4.374, 5.256]], "Si": [[0.725, 1.767, 3.914], [1.808, 9.775, 5.107], [4.422, 9.934, 3.101], [2.635, 9.957, 7.952], [3.35, 5.867, 4.892], [3.378, 2.848, 4.385], [1.508, 1.027, 10.353], [1.269, 4.207, 5.855], [7.15, 1.754, 0.426], [7.584, 10.234, 2.842], [8.674, 2.103, 2.398], [3.757, 5.805, 0.305], [0.805, 6.932, 4.446], [4.269, 0.321, 5.884], [6.615, 6.53, 10.545], [8.559, 4.679, 0.611], [6.298, 5.943, 4.871], [7.809, 3.51, 4.91], [8.89, 5.789, 3.574], [2.619, 7.622, 2.398]], "Ta": [[2.312, 6.487, 8.108], [9.279, 1.713, 8.692], [7.714, 0.361, 6.04], [4.028, 2.46, 1.499], [0.091, 10.015, 2.276], [9.686, 7.482, 10.237], [7.611, 7.553, 7.547], [10.142, 5.124, 8.284]]}}, "run_times": ["a learned potential's quench at 7 K/ps in LAMMPS, 4 melts to a run, 4 runs (398 to 401 atoms): 4,054 to 4,330 s each on 4 vCPUs (AMD EPYC).", "a learned potential's quench of 6 small cells in LAMMPS (80 atoms): 198 s on 4 vCPUs (AMD EPYC).", "r²SCAN relaxation, 6 runs (80 to 83 atoms): 36 to 153 s each on 16 vCPUs (AMD EPYC, Intel Xeon).", "r²SCAN single point, 6 runs (80 to 83 atoms): 5 to 20 s each on 16 vCPUs (AMD EPYC, Intel Xeon).", "HSE06 single point, 6 runs (80 to 83 atoms): 13 to 25 s each on 16 vCPUs (AMD EPYC, Intel Xeon)."]}